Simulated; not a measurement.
{"material": "I4/m Nb₅Te₄(100) on P-4m2 InGaSb₂(112) [zincblende (110)]", "family": "metals on semiconductors and insulators", "design": {"substrate": "InGaSb2", "film": "Nb5Te4", "fit": 1}, "method": "One abrupt interface between two stoichiometric slabs in vacuum, at 0 K, with the film strained to the substrate. Indices are on the axes of each space group's standard setting. Each crystal was relaxed beforehand in r²SCAN+rVV10 in VASP. The learned potential PET-MAD ranked its faces and endings, and with D3 chose the arrangement, and but for magnetic metals and some other magnets set the film's thinning and inner displacements and each slab's far face, which DFT holds as they are. r²SCAN+rVV10 in our DFT code (PAW, 480 eV, dipole correction) relaxed up to 6 Å on each side of the interface, and the same atoms of each slab alone, for up to three pairs of endings. The values are those of the pair with the highest work of separation less the cost of its two cuts, which is the potential's less what the bare slabs gain in DFT. Band edges are those of the unstrained bulk crystals in HSE06, plus any spin–orbit shift from r²SCAN in VASP, lined up by the atoms' potentials in each slab's middle, and followed to the interface along any field there.", "check_against_measurements": {"summary": "The barriers were compared with published measurements on 249 pairs, whatever face was measured and with a pair's two barriers related by its measured gap, and were 0.45 eV off for electrons and 0.53 for holes (root mean square), with the largest misses on wide gaps. Their differences between two substrates under one metal beat predicting none, though for electrons only narrowly without the gaps of over 5 eV, but those between two metals on one substrate didn't: they were 0.44 eV off against 0.38, though 70% of those measured at 0.2 eV or more had the right sign. The works were compared with those of 62 pairs, mostly from liquid drops on ceramics or glass and then raised by 28% (the median by which the solid metals' calculated surface energies exceed their liquids' measured surface tensions), and were 0.76 J/m² too high on average, most of all on nitrides, SiC and diamond, and their differences were worse than predicting none (1.04 against 0.54 J/m²). The dipole is unchecked. Where two metals' barriers were calculated to differ by 0.65 eV or more, the measured difference was typically a third of that, so a ranking of metals is the calculation's, and may not hold in real contacts. The 25 electron barriers that were calculated at 0.6 eV or less, with 1.5 eV or more for holes, were 0.5 eV too low on average. About a fifth of the library was added after this comparison: most of its magnets, ordered alloys and semimetals, every crystal of over 24 atoms, and those with Pr, Nd or a noble gas. Eleven electron barriers with those metals, seven of them Cr's, were then 0.77 eV off, or 0.43 without Cr on BN, which was 2.2 eV too low. Three more were stopped unfinished.", "properties": {"electron barrier": {"bar": "missed, with an error in a change of substrate of 0.63 eV, against a bar of 0.40 and 1.31 for predicting no change", "least_change_taken_as_resolved": "0.65 eV"}, "hole barrier": {"bar": "missed, with an error in a change of substrate of 0.80 eV, against a bar of 0.40 and 1.71 for predicting no change", "least_change_taken_as_resolved": "0.8 eV"}}, "failed": {"a barrier's change between two metals on one substrate": "an error of 0.44 eV, against a bar of 0.40 and 0.38 for predicting no change", "work of separation": "an error in a change of 1.04 J/m², against a bar of 0.45 and 0.54 for predicting no change"}}, "known_limit": "Against measurements of liquid metals on crystals with a gap, this method's works of separation did worse than predicting no change. They are those of ideal, clean faces, and can be many times the measured ones, above all on diamond, SiC and nitrides.", "warnings": ["InGaSb₂ is a small ordered cell, which stands for a crystal whose mixed atoms are usually disordered. Its gap and band edges may differ from a random one's by a few tenths of an eV.", "Nothing tests how far the two crystals would react in time, or whether this interface could be grown. Other faces, endings or oxygen contents can give very different values."], "caution": "Some of these results are doubtful; see the notes after them.", "substrate": {"formula": "InGaSb2", "space_group": "P-4m2", "lattice_lengths_A": [4.445, 4.445, 6.388], "face": "(112)", "cells_in_the_ending": 1, "outer_planes_before_relaxing": "InGaSb₂, InGaSb₂ at 2.3 Å", "on_the_relaxed_bare_face": "each element's outermost atom lies at a depth of 0.0 Å for Sb, 0.8 Å for In and 0.9 Å for Ga", "hse06_gap_eV": 0.11, "r2scan_rvv10_gap_without_spin_orbit_coupling_eV": 0.06, "spin_orbit_coupling_included": true, "bare_ionisation_energy_eV": 4.49, "bare_electron_affinity_eV": 4.38}, "film": {"formula": "Nb5Te4", "space_group": "I4/m", "lattice_lengths_A": [10.336, 10.336, 3.685], "face": "(100)", "cells_in_the_ending": 1, "outer_planes_before_relaxing": "Te, Nb at 1.0 Å, Nb at 1.7 Å, Te at 2.3 Å", "on_the_relaxed_bare_face": "each element's outermost atom lies at a depth of 0.0 Å for Te and 1.5 Å for Nb", "note": "The lattice lengths are the unstrained crystal's, and the bare levels the strained film's.", "bare_work_function_eV": 4.07}, "fit": "3 cells of Nb₅Te₄(100) on 2 of InGaSb₂(112), with [01-1] along [20-1], in 112.7 Å² and 161 atoms; the film is strained by −0.2% and −1.2% in the plane and +0.6% along its normal", "values": {"electron_barrier_eV": -0.02, "hole_barrier_eV": 0.13, "work_of_separation_J_per_m2": 0.35, "shortest_distance_across_A": 2.85, "interface_dipole_eV": -0.29}, "standard_errors": {"electron_barrier_eV": 0.2, "hole_barrier_eV": 0.2, "interface_dipole_eV": 0.2}, "definitions": {"electron_barrier_eV": "The substrate's conduction edge less the Fermi level.", "hole_barrier_eV": "The Fermi level less the substrate's valence edge.", "work_of_separation_J_per_m2": "The energy to part the interface into two relaxed slabs, with the film still strained.", "shortest_distance_across_A": "The shortest distance between an atom of the substrate and one of the film.", "interface_dipole_eV": "How far joining raises the film's levels against the substrate's, from where a common vacuum level puts them.", "standard_errors": "Rough allowances for tied endings, a field in a slab, charge in r²SCAN's bands or a semimetal's gap on the k-mesh. They aren't statistical, and leave out the method's own error."}, "search": ["the learned potential PET-MAD, with D3's dispersion, relaxed 32 placings, and has a work of separation of 0.43 J/m² for this one", "InGaSb₂ ends, before relaxing and in one cell of its face, in InGaSb₂, InGaSb₂ at 2.3 Å", "Nb₅Te₄ ends, before relaxing and in one cell of its face, in Te, Nb at 1.0 Å, Nb at 1.7 Å, Te at 2.3 Å", "InGaSb₂'s indices are on its ordered cell's axes, and its (112) is the (110) face of its parent zincblende"], "other_endings": [], "bonding": "shortest distance across 2.85 Å (Te–Ga, the film's atom first); contacts within 1.17 times their covalent radii and 0.7 Å of both atoms' shortest: Te–Ga 0.9 per nm² at 2.85 Å, Nb–Sb 2.7 per nm² at 2.89–3.18 Å, Nb–In 0.9 per nm² at 2.89 Å, Te–Sb 0.9 per nm² at 2.91 Å, Te–In 0.9 per nm² at 2.92 Å", "structure": {"cell_A": [[6.286, 8.962, 0.0], [-6.286, 8.962, 0.0], [0.0, 0.0, 53.76]], "symbols": "Sb In Ga Sb Sb In Ga Sb Sb In Ga Sb Sb In Ga Sb Sb In Ga Sb Sb In Ga Sb Sb In Ga Sb Sb In Ga Sb Sb In Ga Sb Sb In Ga Sb Sb In Ga Sb Sb In Ga Sb Sb In Ga Sb Sb In Ga Sb Sb In Ga Sb Sb In Ga Sb Sb In Ga Sb Sb In Ga Sb Sb In Ga Sb Sb In Ga Sb Te Nb Nb Te Nb Te Nb Nb Te Te Nb Nb Te Nb Te Nb Nb Te Te Nb Nb Te Nb Te Nb Nb Te Te Nb Nb Te Nb Te Nb Nb Te Te Nb Nb Te Nb Te Nb Nb Te Te Nb Nb Te Nb Te Nb Nb Te Te Nb Nb Te Nb Te Nb Nb Te Te Nb Nb Te Nb Te Nb Nb Te Te Nb Nb Te Nb Te Nb Nb Te", "substrate_atoms": 80, "positions_from_the_learned_potential_A": [[1.5, 8.56, 7.41], [-3.61, 10.96, 8.25], [2.7, 6.4, 8.31], [1.28, 4.32, 7.56], [-1.52, 15.33, 9.93], [0.08, 8.69, 9.88], [0.04, 4.2, 9.93], [-1.53, 11.01, 10.09], [1.57, 4.15, 12.14], [3.14, 6.47, 12.22], [-3.14, 10.95, 12.22], [1.57, 8.79, 12.3], [-1.57, 10.91, 14.38], [0.0, 4.26, 14.46], [0.0, 8.74, 14.46], [-1.57, 15.54, 14.54], [1.57, 8.7, 16.62], [-3.14, 11.02, 16.7], [3.14, 6.54, 16.7], [1.57, 4.38, 16.78], [-1.57, 15.46, 18.86], [0.0, 8.82, 18.94], [-0.0, 4.34, 18.94], [-1.57, 11.14, 19.02], [1.57, 4.29, 21.1], [3.14, 6.61, 21.18], [-3.14, 11.09, 21.18], [1.57, 8.93, 21.26], [-1.58, 11.0, 23.39], [0.01, 4.39, 23.38], [-0.02, 8.87, 23.39], [4.7, 6.73, 23.53], [1.46, 8.79, 25.64], [-2.96, 10.9, 25.86], [3.11, 6.7, 25.7], [1.84, 4.32, 25.49], [4.23, 6.72, 28.16], [5.98, 8.97, 27.9], [-0.22, 4.27, 27.13], [-1.38, 11.19, 28.33], [-4.79, 8.56, 7.41], [2.68, 10.96, 8.25], [-3.58, 6.4, 8.31], [1.28, 13.28, 7.56], [-1.52, 6.37, 9.93], [0.08, 17.65, 9.88], [0.04, 13.16, 9.93], [4.76, 11.01, 10.09], [1.57, 13.11, 12.14], [-3.14, 6.47, 12.22], [3.14, 10.95, 12.22], [-4.71, 8.79, 12.3], [4.71, 10.91, 14.38], [0.0, 13.23, 14.46], [-0.0, 17.71, 14.46], [-1.57, 6.58, 14.54], [-4.71, 8.7, 16.62], [3.14, 11.02, 16.7], [-3.14, 6.54, 16.7], [1.57, 13.34, 16.78], [-1.57, 6.5, 18.86], [-0.0, 17.78, 18.94], [0.0, 13.3, 18.94], [4.71, 11.14, 19.02], [1.57, 13.26, 21.1], [-3.14, 6.61, 21.18], [3.14, 11.09, 21.18], [-4.71, 8.93, 21.26], [4.68, 11.07, 23.34], [-0.02, 13.35, 23.44], [6.24, 8.9, 23.37], [-1.6, 6.7, 23.54], [-4.9, 8.86, 25.61], [3.18, 11.12, 25.72], [-3.4, 6.71, 25.68], [1.47, 13.46, 25.87], [-1.0, 6.79, 26.75], [1.57, 9.9, 28.35], [-0.49, 13.59, 27.68], [4.51, 11.37, 28.25], [3.04, 5.19, 46.35], [-3.55, 11.7, 44.77], [2.66, 7.15, 44.24], [-4.11, 9.08, 43.7], [-1.83, 10.69, 42.77], [-1.5, 15.37, 42.44], [-4.46, 11.06, 41.67], [2.39, 6.97, 40.97], [-0.27, 0.56, 40.74], [-2.32, 10.35, 39.95], [-0.74, 15.92, 39.71], [-0.25, 2.79, 38.99], [3.11, 7.48, 38.35], [5.52, 9.19, 37.74], [-4.65, 10.88, 37.12], [-1.29, 15.57, 36.48], [-0.8, 2.44, 35.77], [2.84, 5.07, 35.58], [5.0, 8.84, 34.73], [-3.9, 11.46, 34.54], [2.88, 7.31, 33.79], [-4.27, 8.99, 33.16], [2.42, 4.7, 32.69], [2.57, 9.3, 31.72], [-4.21, 11.13, 31.29], [2.24, 6.56, 30.64], [1.62, 4.12, 29.3], [-1.15, 11.16, 46.35], [-1.46, 8.71, 44.77], [-1.53, 13.13, 44.24], [-2.02, 6.09, 43.7], [0.27, 7.7, 42.77], [0.59, 12.39, 42.44], [-2.36, 8.08, 41.67], [-1.8, 12.94, 40.97], [-4.46, 6.53, 40.74], [-0.23, 7.36, 39.95], [1.35, 12.94, 39.71], [-4.44, 8.76, 38.99], [-1.08, 13.46, 38.35], [1.33, 15.16, 37.74], [-2.55, 7.89, 37.12], [0.81, 12.59, 36.48], [-4.99, 8.41, 35.77], [-1.32, 11.0, 35.6], [0.83, 14.82, 34.75], [-1.81, 8.44, 34.49], [-1.29, 13.28, 33.88], [-2.16, 5.99, 33.03], [-1.82, 10.76, 32.69], [-1.51, 15.31, 31.9], [-2.27, 8.32, 31.38], [-2.1, 12.75, 30.64], [-4.1, 9.02, 29.36], [0.94, 8.17, 46.35], [0.64, 5.73, 44.77], [0.57, 10.14, 44.24], [0.08, 3.1, 43.7], [2.36, 4.72, 42.77], [2.69, 9.4, 42.44], [-0.27, 5.09, 41.67], [0.29, 9.95, 40.97], [-2.37, 3.54, 40.74], [1.87, 4.37, 39.95], [3.45, 9.95, 39.71], [-2.35, 5.77, 38.99], [1.01, 10.47, 38.35], [3.42, 12.17, 37.74], [-0.46, 4.9, 37.12], [2.9, 9.6, 36.48], [-2.89, 5.42, 35.77], [0.76, 8.04, 35.53], [2.92, 11.82, 34.72], [0.27, 5.46, 34.48], [0.78, 10.29, 33.77], [-0.02, 2.97, 33.07], [0.29, 7.7, 32.61], [0.54, 12.42, 31.85], [0.02, 5.18, 31.36], [-0.11, 9.92, 30.69], [-0.39, 7.32, 29.56]], "relaxed_positions_A": [[1.5, 8.56, 7.41], [-3.61, 10.96, 8.25], [2.7, 6.4, 8.31], [1.28, 4.32, 7.56], [-1.52, 15.33, 9.93], [0.08, 8.69, 9.88], [0.04, 4.2, 9.93], [-1.53, 11.01, 10.09], [1.57, 4.15, 12.14], [3.14, 6.47, 12.22], [-3.14, 10.95, 12.22], [1.57, 8.79, 12.3], [-1.57, 10.91, 14.38], [0.0, 4.26, 14.46], [0.0, 8.74, 14.46], [-1.57, 15.54, 14.54], [1.57, 8.7, 16.62], [-3.14, 11.02, 16.7], [3.14, 6.54, 16.7], [1.57, 4.38, 16.78], [-1.57, 15.46, 18.86], [0.0, 8.82, 18.94], [0.0, 4.34, 18.94], [-1.57, 11.14, 19.02], [1.57, 4.29, 21.1], [3.14, 6.61, 21.18], [-3.14, 11.09, 21.18], [1.57, 8.93, 21.26], [-1.6, 11.0, 23.41], [-0.0, 4.43, 23.35], [-0.01, 8.88, 23.41], [4.71, 6.73, 23.53], [1.5, 8.83, 25.64], [-3.0, 10.92, 25.88], [3.12, 6.7, 25.69], [1.81, 4.35, 25.47], [4.2, 6.71, 28.17], [5.93, 8.95, 27.88], [-0.24, 4.26, 27.13], [-1.41, 11.17, 28.35], [-4.79, 8.56, 7.41], [2.68, 10.96, 8.25], [-3.58, 6.4, 8.31], [1.28, 13.28, 7.56], [-1.52, 6.37, 9.93], [0.08, 17.65, 9.88], [0.04, 13.16, 9.93], [4.76, 11.01, 10.09], [1.57, 13.11, 12.14], [-3.14, 6.47, 12.22], [3.14, 10.95, 12.22], [-4.71, 8.79, 12.3], [4.71, 10.91, 14.38], [0.0, 13.23, 14.46], [0.0, 17.71, 14.46], [-1.57, 6.58, 14.54], [-4.71, 8.7, 16.62], [3.14, 11.02, 16.7], [-3.14, 6.54, 16.7], [1.57, 13.34, 16.78], [-1.57, 6.5, 18.86], [0.0, 17.78, 18.94], [0.0, 13.3, 18.94], [4.71, 11.14, 19.02], [1.57, 13.26, 21.1], [-3.14, 6.61, 21.18], [3.14, 11.09, 21.18], [-4.71, 8.93, 21.26], [4.71, 11.09, 23.31], [-0.03, 13.34, 23.43], [6.24, 8.92, 23.37], [-1.61, 6.72, 23.54], [-4.92, 8.86, 25.61], [3.2, 11.11, 25.66], [-3.42, 6.69, 25.68], [1.45, 13.43, 25.85], [-1.03, 6.78, 26.74], [1.53, 9.9, 28.36], [-0.53, 13.56, 27.64], [4.47, 11.35, 28.22], [3.06, 5.19, 46.41], [-3.53, 11.7, 44.83], [2.68, 7.15, 44.29], [-4.09, 9.08, 43.75], [-1.81, 10.69, 42.82], [-1.48, 15.37, 42.5], [-4.44, 11.06, 41.72], [2.41, 6.97, 41.02], [-0.25, 0.56, 40.8], [-2.3, 10.35, 40.0], [-0.72, 15.92, 39.76], [-0.23, 2.79, 39.05], [3.13, 7.48, 38.41], [5.53, 9.19, 37.79], [-4.63, 10.88, 37.18], [-1.27, 15.57, 36.54], [-0.78, 2.44, 35.82], [2.88, 5.08, 35.62], [5.0, 8.82, 34.78], [-3.91, 11.45, 34.6], [2.92, 7.28, 33.81], [-4.24, 8.98, 33.21], [2.42, 4.68, 32.72], [2.55, 9.27, 31.69], [-4.2, 11.12, 31.34], [2.2, 6.52, 30.64], [1.6, 4.05, 29.3], [-1.13, 11.16, 46.41], [-1.44, 8.71, 44.83], [-1.51, 13.13, 44.29], [-2.0, 6.09, 43.75], [0.28, 7.7, 42.82], [0.61, 12.39, 42.5], [-2.34, 8.08, 41.72], [-1.78, 12.94, 41.02], [-4.44, 6.53, 40.8], [-0.21, 7.36, 40.0], [1.37, 12.94, 39.76], [-4.42, 8.76, 39.05], [-1.06, 13.46, 38.41], [1.34, 15.16, 37.79], [-2.53, 7.89, 37.18], [0.83, 12.59, 36.54], [-4.97, 8.41, 35.82], [-1.28, 11.02, 35.61], [0.84, 14.81, 34.8], [-1.8, 8.44, 34.55], [-1.27, 13.31, 33.91], [-2.14, 6.0, 33.07], [-1.83, 10.75, 32.72], [-1.51, 15.29, 31.86], [-2.24, 8.33, 31.38], [-2.14, 12.71, 30.68], [-4.16, 8.99, 29.41], [0.96, 8.17, 46.41], [0.66, 5.73, 44.83], [0.59, 10.14, 44.29], [0.1, 3.1, 43.75], [2.38, 4.72, 42.82], [2.71, 9.4, 42.5], [-0.25, 5.09, 41.72], [0.31, 9.95, 41.02], [-2.35, 3.54, 40.8], [1.89, 4.37, 40.0], [3.47, 9.95, 39.76], [-2.33, 5.77, 39.05], [1.03, 10.47, 38.41], [3.44, 12.17, 37.79], [-0.44, 4.9, 37.18], [2.92, 9.6, 36.54], [-2.87, 5.42, 35.82], [0.81, 8.06, 35.54], [2.92, 11.81, 34.78], [0.27, 5.43, 34.52], [0.81, 10.31, 33.78], [-0.02, 2.95, 33.11], [0.3, 7.67, 32.63], [0.54, 12.4, 31.84], [0.04, 5.17, 31.35], [-0.16, 9.9, 30.7], [-0.4, 7.29, 29.54]], "largest_force_eV_per_A": 0.045}, "notes_on_the_results": {"warnings": ["r²SCAN inverts InGaSb₂'s bands, at least with spin–orbit coupling, so its shifts are those of its p and s levels at Γ, which were told apart once beforehand. Its edges are less sure for that.", "The Fermi level has reached r²SCAN's own conduction band, whose carriers hold it back, so the barriers are less sure. The edges are read just behind the relaxed atoms.", "A negative barrier's size isn't reliable, since the edges were corrected after the charge had settled, and the k-mesh misses the band's extremum. It means that there is little or no barrier, and that the other is about the gap.", "The joined cell has rearranged, moving an atom of In in InGaSb₂ by 1.8 Å and an atom of Te in Nb₅Te₄ by 2.3 Å, and another search could end elsewhere.", "The crystals have begun to react or mix, and the values include that. These atoms have lost at least half of their shortest bonds to their own crystal, and are bonded to the other: 1 Te of Nb₅Te₄ (from Nb to In)."]}, "run_times": ["structure search with the learned potential PET-MAD and D3 (161 atoms): 245 s on 16 vCPUs (Intel Xeon).", "r²SCAN+rVV10 potentials and edges of a bulk crystal in our DFT code (4 atoms): 4 s on 16 vCPUs (AMD EPYC).", "HSE06 band edges of a bulk crystal in our DFT code (4 atoms): 6 s on 16 vCPUs (AMD EPYC).", "r²SCAN+rVV10 relaxation of a slab in our DFT code, 3 runs (80 to 161 atoms): 194 to 388 s each on 16 vCPUs (AMD EPYC, Intel Xeon).", "r²SCAN+rVV10 single point of a slab in our DFT code (161 atoms): 509 s on 60 vCPUs (Intel Xeon).", "r²SCAN+rVV10 single point of a slab in our DFT code, 2 runs (80 to 81 atoms): 127 to 129 s each on 16 vCPUs (AMD EPYC)."]}